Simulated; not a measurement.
{"formula": "Ti6VRh5", "space_group": "Immm", "property": "Bader charges", "method": {"name": "r²SCAN, with Bader's analysis of the density", "program": "our DFT code", "known_error": "In our tests on over 100 crystals, our DFT code's and VASP's mean charges of an element differed by 0.01 e in the median, and by about 0.3 e at most, in perchlorates, where our DFT code's match a calculation with all the electrons."}, "notes": ["Sites are numbered by element in the order of the structure's list, and are given only where an element's atoms differ by 0.05 e or more.", "A Bader charge is not an oxidation state: in a salt it's usually smaller, and in an alloy it also counts how the atoms share the space.", "Our own script averages the atoms' charges, and gives any maximum of the density on a bond between two like atoms of a non-metal or metalloid to those atoms.", "Electrons between the atoms, as in an electride, count as an atom's unless the density has a maximum there."], "structure": {"cell": {"a": 4.309, "b": 6.308, "c": 12.904}, "sites": [["Ti", "4g", 0, 0.2437, 0], ["Ti", "8l", 0, 0.2548, 0.3359], ["V", "2b", 0, 0.5, 0.5], ["Rh", "2c", 0.5, 0.5, 0], ["Rh", "4i", 0, 0, 0.1692], ["Rh", "4j", 0.5, 0, 0.3337]], "relaxed_in": "r²SCAN", "starting_structure": "a guess, made by putting other elements into a known structure and scaling its cell"}, "values": {"mean_charges_e": {"Ti": 1.33, "V": -0.11, "Rh": -1.57}, "charges_of_unlike_sites_e": {"Ti1": 1.28, "Ti2": 1.35, "Rh1": -1.66, "Rh2": -1.7, "Rh3": -1.41}, "mean_basin_volumes_Å3": {"Ti": 9.9, "V": 14.1, "Rh": 20.4}}, "ground_state": {"method": "r²SCAN", "program": "our DFT code", "energy_above_hull_meV_per_atom": 0, "magnetic_order": "none"}, "run_times": {"this_property": ["Our DFT code, r²SCAN single point with Bader charges (12 atoms, 480 k-points): 56 s on 4 vCPUs (Intel Xeon)."]}}